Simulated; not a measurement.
{"series": "Adsorption of the methylaluminium chlorides on fluorinated α-Al₂O₃(1-102), with 8.2 terminal F and 8.2 bridging F per nm²", "what_changes": "the number of Cl", "about": "These values are gathered from the members' own records, and the series may have further members that aren't given here. A pair of members is compared in the methods that have both. The methods disagree on it if two put it in opposite orders, each by more than any stated margin, and it's otherwise too close to tell if one is within that margin. Signs are counted likewise. A percentage is null where the mean size is within the margin. Agreement between methods doesn't show that they're right.", "quantities": [{"quantity": "adsorption energy, in eV", "methods_and_checks": ["Plane-wave PAW DFT, with one adsorbate in a periodic slab's cell. A learned potential proposed the poses, r²SCAN+rVV10 relaxed the best, and the other functionals took its lowest structure, which they relaxed again on metals and left as it was elsewhere, so another form may be lower in them. Each value is for the lowest structure found in which the adsorbate stays whole, counted from the clean slab and the free adsorbate, and is negative for binding. A member that reacted in every start, or in effect in its lowest structure, is missing. Reactions weren't searched for and no barrier was calculated, so a member with no remark on a lower product may be only metastable too. Members can also differ in their cell, as each one's coverage shows, and unlike surfaces in their slab's thickness and in how fully they're ended."], "members": [{"member": "AlMe3", "note": "0.8 per nm²; Al bonded to the surface's F at 2.14 Å; counted from a metastable form of the clean slab; counted from the monomer, though its vapour can be largely dimers; its class is unchecked against measurements; its own record has a doubt. ", "r²SCAN+rVV10": -0.59, "rev-vdW-DF2": -0.46, "RPBE-D3": -0.42, "HSE06-D3": -0.62, "ωB97M-V": -0.59}, {"member": "AlMe2Cl", "note": "0.8 per nm²; Cl bonded to the surface's Al at 2.22 Å, with 4 Al–O and 2 Al–F bonds of the slab opened; counted from a metastable form of the clean slab; counted from the monomer, though its vapour can be largely dimers; its class is unchecked against measurements; its own record has a doubt. ", "r²SCAN+rVV10": -2.2, "rev-vdW-DF2": -1.9, "RPBE-D3": -1.79, "HSE06-D3": -2.17, "ωB97M-V": -2.17}, {"member": "AlCl3", "note": "0.8 per nm²; Cl bonded to the surface's Al at 2.25 Å, with 2 Al–O and 1 Al–F bonds of the slab opened; counted from a metastable form of the clean slab; counted from the monomer, though its vapour can be largely dimers; its class is unchecked against measurements; its own record has a doubt. ", "r²SCAN+rVV10": -2.02, "rev-vdW-DF2": -1.72, "RPBE-D3": -1.57, "HSE06-D3": -2.0, "ωB97M-V": -2.01}], "agreement": {"margin": 0.05, "all methods": {"on_each_member's_sign": {"agree": 3, "disagree": 0}, "on_each_pair's_order": {"agree": 3, "disagree": 0}}, "rev-vdW-DF2 against r²SCAN+rVV10": {"on_each_member's_sign": {"agree": 3, "disagree": 0}, "on_each_pair's_order": {"agree": 3, "disagree": 0}, "mean_difference": 0.243, "mean_absolute_difference_as_percent_of_the_mean_size": 15.2, "mean_absolute_difference_in_changes_between_members_as_percent_of_their_mean_size": 10.6}, "RPBE-D3 against r²SCAN+rVV10": {"on_each_member's_sign": {"agree": 3, "disagree": 0}, "on_each_pair's_order": {"agree": 3, "disagree": 0}, "mean_difference": 0.343, "mean_absolute_difference_as_percent_of_the_mean_size": 21.4, "mean_absolute_difference_in_changes_between_members_as_percent_of_their_mean_size": 17.4}, "HSE06-D3 against r²SCAN+rVV10": {"on_each_member's_sign": {"agree": 3, "disagree": 0}, "on_each_pair's_order": {"agree": 3, "disagree": 0}, "mean_difference": 0.00667, "mean_absolute_difference_as_percent_of_the_mean_size": 1.7, "mean_absolute_difference_in_changes_between_members_as_percent_of_their_mean_size": 3.7}, "ωB97M-V against r²SCAN+rVV10": {"on_each_member's_sign": {"agree": 3, "disagree": 0}, "on_each_pair's_order": {"agree": 3, "disagree": 0}, "mean_difference": 0.0133, "mean_absolute_difference_as_percent_of_the_mean_size": 0.8, "mean_absolute_difference_in_changes_between_members_as_percent_of_their_mean_size": 1.9}}}]}